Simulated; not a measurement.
{"formula": "HfV2Mo", "space_group": "Immm", "property": "plasma frequency and Fermi velocity", "method": {"name": "r²SCAN", "program": "The DFT code and BoltzTraP2 26.3.1", "known_error": "In our tests on 28 metals, its plasma frequencies missed the measured ones by 13% in the median and were mostly too high, most of all in the magnets Fe and FeSn, at 1.7 and 2.6 times the measured."}, "notes": ["BoltzTraP2 interpolated the bands from 1740 irreducible k-points. The sums over the Fermi surface are at 300 K, without spin–orbit coupling. The plasma frequency is Drude's, unscreened. All electrons are taken to have one mean free path λ, which isn't calculated. Correlations that make electrons heavier are left out.", "These are the figures of the magnetic order that is given, and can change much with that order.", "The remaining notes are on the crystal's structure and ground state.", "r²SCAN can give a metal moments that are too large, or that the real one lacks, and can choose the wrong order."], "values": {"plasma_frequency_eV": 3.96, "rms_fermi_velocity_1e5_m_per_s": 3.12, "resistivity_times_mean_free_path_1e-16_ohm_m2": 10.8, "lowest_plasma_frequency_eV": 3.08, "highest_plasma_frequency_eV": 5.05, "resistivity_times_mean_free_path_along_best_axis_1e-16_ohm_m2": 6.64, "resistivity_times_mean_free_path_along_worst_axis_1e-16_ohm_m2": 17.7}, "structure": {"cell": {"a": 3.2, "b": 4.633, "c": 8.861}, "sites": [["Hf", "2a", 0, 0, 0], ["V", "4j", 0.5, 0, 0.2716], ["Mo", "2c", 0.5, 0.5, 0]], "relaxed_in": "r²SCAN", "starting_structure": "a guess, made by putting other elements into a structure that a learned potential had relaxed, and scaling its cell"}, "ground_state": {"method": "r²SCAN", "program": "dft", "energy_above_hull_meV_per_atom": 148, "magnetic_order": "antiferromagnetic"}, "notes_on_the_results": {"notes": ["The plasma frequency is 5.05 eV along a, 3.46 along b and 3.08 along c, with a root mean square of 3.96. On their own k-mesh, these sums have 1.01 states per eV and atom at the Fermi level.", "The resistivity times λ is 6.64 × 10⁻¹⁶ Ω m² along a, 14.1 along b and 17.7 along c, with a harmonic mean of 10.8."]}, "run_times": {"this_property": ["r²SCAN single point with band energies, 9 runs (8 atoms, 672 k-points, spin-polarised): from 19 s (bands at 112 k-points) to 36 s (bands at 320 k-points) on 16 vCPUs (AMD EPYC), summing to 4.3 min.", "BoltzTraP2, band interpolation and Boltzmann transport, 4 runs (8 atoms, 18 bands): from 5 s (112 irreducible k-points) to 25 s (1,740 irreducible k-points) on 4 vCPUs (AMD EPYC), summing to 45 s.", "Together these used 71 vCPU-minutes."]}}